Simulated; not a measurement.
{"formula": "Sc4Al3Si", "space_group": "Pmm2", "property": "plasma frequency and Fermi velocity", "method": {"name": "r²SCAN", "program": "The DFT code and BoltzTraP2 26.3.1", "known_error": "In our tests on 28 metals, its plasma frequencies missed the measured ones by 13% in the median and were mostly too high, most of all in the magnets Fe and FeSn, at 1.7 and 2.6 times the measured."}, "notes": ["BoltzTraP2 interpolated the bands from 1440 irreducible k-points. The sums over the Fermi surface are at 300 K, without spin–orbit coupling. The plasma frequency is Drude's, unscreened. All electrons are taken to have one mean free path λ, which isn't calculated. Correlations that make electrons heavier are left out."], "values": {"plasma_frequency_eV": 3.16, "rms_fermi_velocity_1e5_m_per_s": 3.17, "resistivity_times_mean_free_path_1e-16_ohm_m2": 16.5, "lowest_plasma_frequency_eV": 2.41, "highest_plasma_frequency_eV": 4.11, "resistivity_times_mean_free_path_along_best_axis_1e-16_ohm_m2": 10.1, "resistivity_times_mean_free_path_along_worst_axis_1e-16_ohm_m2": 26.2}, "structure": {"cell": {"a": 3.869, "b": 4.087, "c": 10.331}, "sites": [["Sc", "1a", 0, 0, 0], ["Sc", "1b", 0, 0.5, 0.4961], ["Sc", "1c", 0.5, 0, 0.2704], ["Sc", "1d", 0.5, 0.5, 0.7823], ["Al", "1a", 0, 0, 0.7198], ["Al", "1b", 0, 0.5, 0.2117], ["Al", "1c", 0.5, 0, 0.5563], ["Si", "1d", 0.5, 0.5, 0.0573]], "relaxed_in": "r²SCAN", "starting_structure": "a guess, made by putting other elements into a known structure and scaling its cell"}, "ground_state": {"method": "r²SCAN", "program": "dft", "energy_above_hull_meV_per_atom": 96, "magnetic_order": "none"}, "notes_on_the_results": {"notes": ["The plasma frequency is 4.11 eV along a, 2.70 along c and 2.41 along b, with a root mean square of 3.16. On their own k-mesh, these sums have 0.78 states per eV and atom at the Fermi level.", "The resistivity times λ is 10.1 × 10⁻¹⁶ Ω m² along a, 22.3 along c and 26.2 along b, with a harmonic mean of 16.5."]}, "run_times": {"this_property": ["r²SCAN single point with band energies (8 atoms, 288 k-points, bands at 90 k-points): 18 s on 4 vCPUs (AMD EPYC).", "r²SCAN single point with band energies, 6 runs (8 atoms, 288 k-points): from 10 s (bands at 320 k-points) to 25 s (bands at 1,440 k-points) on 16 vCPUs (AMD EPYC), summing to 85 s.", "BoltzTraP2, band interpolation and Boltzmann transport, 4 runs (8 atoms, 7 bands): from 3 s (90 irreducible k-points) to 14 s (1,440 irreducible k-points) on 4 vCPUs (AMD EPYC), summing to 25 s.", "Together these used 26 vCPU-minutes."]}}